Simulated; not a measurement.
{"film": "amorphous In–Ga oxide (In:Ga = 1:2)", "defect": "an added O₂ molecule", "series": "O₂ molecules in amorphous In–Ga oxide (In:Ga = 1:2), from site to site", "method": "Plane-wave PAW DFT in our DFT code, at the one k-point (¼, ¼, ¼) and at the film's own fixed lattice. r²SCAN found the structures, with the middle of a smooth cutoff at 330 eV in the searches and then at 540 eV. HSE06, DD-PBE0 and HISS are single points at those structures, at 510 eV. DD-PBE0 has 1/ε∞ = 0.284 of exact exchange, by the film's calculated ε∞, and HISS is a double range-separated hybrid. An even number of electrons was relaxed without spin, and then tested for a lower magnetic state in r²SCAN, but not in the hybrids. \"HSE06, relaxed\" is no single point, but has each structure converged again in HSE06. At each charge DFT relaxed starting structures about the site. Where a first round of those gave a form of the wanted sort, with an even number of electrons, a learned potential proposed more. The lowest form of that sort was taken, which needn't be the lowest in the cell. Where hops were searched, it then settled, step by step, into any lower minimum that it reaches with its charge kept, either over less than 0.2 eV or, if that minimum is no hop away, by a way no higher than its lowest hop. The film wasn't annealed about it. The two added O stay bonded: as a molecule at 0, a superoxide at −1 and a peroxide at −2. Unlike other even forms, the molecule was relaxed with spin, as a triplet, and has to keep at least 1.4 of its spin of 2 on its own atoms. Two separate added O may lie lower, and so may the charge −4, as two oxide ions. The first starts lay within about 3.5 Å of the chosen O, and were followed wherever they relaxed to. No dispersion correction was added, which would lower a molecule's energy in the film. Its turning and rattling are treated as harmonic vibrations, which is crude in a wide void. A hop moves the defect by over 1.5 Å, or changes which anions are bonded to each other. It keeps its charge all the way, and in r²SCAN has a barrier back of at least 0.15 eV. Ways on which the charge leaves for a band weren't aimed at, and don't count. A hop may only cross the void that it's in, and leaving that can take several times as much, so the lowest doesn't show how mobile it is. It starts beside its cell's widest void, so the barriers to leaving that are probably higher than those between narrower places. Only the triplet's moves to other voids were aimed at, and at most sites only to those in which the molecule has at least 1.6 of its spin. That shuts out narrow voids, and any where it shares its spin with the film's O. A way counts if it keeps 1.4 at every minimum, though it may have less at a saddle. Splitting, or bonding to the film's O as a singlet, may be easier. A hop's barrier is r²SCAN's highest saddle over the start, with no zero-point energy or correction for images. Where it has several, those within 0.1 eV of that one were tested too, and some lower ones, as where its prefactor is large. Its rate adds the waiting time over any of them that lengthens the wait by a quarter or more in some method. An untested one may still be the slowest. A rate is along that one way, and counts no time in any minimum but the start. A hop's end may fall further. A single hop may be undone, so these aren't the activation energies of diffusion. Climbing-image nudged elastic bands (NEBs) ran towards the likeliest neighbouring minima. A saddle was sought at each hump, and any that converged was relaxed down both sides, until saddles, or NEBs with no hump, joined the two ends, or a few rounds had run. The lowest hops found are given, with each sort of end in turn. Rates are from harmonic transition-state theory with quantum modes and no thermal expansion, times Skodje and Truhlar's tunnelling factor for a parabolic barrier. A prefactor is one saddle's rate divided by exp(−barrier/kT), so it includes the zero-point energy, which the barrier leaves out. Every method's rate has r²SCAN's prefactor, in which any other mode within 15 cm⁻¹ of zero counts as 15. The modes are the whole cell's, at the lower cutoff. Structures and charges are r²SCAN's. A way that was still unjoined after a few rounds of NEBs was dropped, unless those put it under every joined hop, in which case more were run. In, Ga and Zn count as bonded to O, F or N within 2.65, 2.35 and 2.5 Å, and to Cl within 0.35 more. Two anions are bonded within 2.1 Å, or 2.3 with Cl. A metal's count of O leaves out an added O₂. Its bond to O is broken or made if it passes that length by 0.15 Å on both sides.", "film's_making": "The film is modelled by 8 cubic, periodic and stoichiometric cells of 180 atoms, with no surface and no hydrogen of their own. A learned potential cooled each from a melt, at 10 K/ps from 1,900 to 700 K, at no pressure. r²SCAN relaxed the cells to zero pressure, though a cube keeps a shear stress of about 1 GPa, and aged them: it put a vacancy (neutral, and +2) or a proton at each O, or a hydride beside each metal atom, relaxed, undid that and relaxed again, and kept any form that was over 0.04 eV lower with no O–O or metal–metal bond. A wider search can still find lower ones. A sputtered or ALD film isn't made so, and its structure may differ.", "known_errors": "At 14 sites of seven such defects in two compositions, r²SCAN's search was repeated with about twice the starts and paths. Two, of F and Cl in an O's place, found lower starts and hadn't ended. Of the others' 14 lowest barriers, eight stayed within 0.05 eV, and six fell, by 3 to 23%, so a lower hop is often missed. Converged again in cells four times as large, in r²SCAN at the lower cutoff, 13 barriers moved by 0.06 eV (root mean square; 4% of their mean), and one of them by about 20%. Another, which moves 26 atoms, didn't converge there. At the same structures, 94 r²SCAN barriers, none of them O₂'s, differed in VASP by 0.05 eV (root mean square; 4% of their mean), and the oxide ion's by 9%. Against the RPA at the same structures, 131 barriers of F, Cl, N₂ and the oxide ion differed by 8% in r²SCAN, 4% in HSE06, 5% in DD-PBE0 and 14% in HISS (root mean squares, over their mean of 1.3 eV). These defects' prefactors weren't tested, and nor was the harmonic approximation.", "lab_check": "We know of no measured barrier or rate that is surely this defect's, so these values are unchecked.", "cell": {"atoms": "In24 Ga48 O108", "side_Å": 12.97, "film's_density_g/cm³": 5.82}, "site": "cell 3, site 79, an O that was chosen beside its cell's widest void", "charges": [{"charge": "0", "start": {"it_is": "a triplet O₂ molecule", "bonds": ["O–O at 1.211 Å"], "its_anions": [{"atom": "O", "its_metals_(and_how_many_O_each_has)": "none", "Bader_charge_e": -0.09, "spin": 0.87}, {"atom": "O", "its_metals_(and_how_many_O_each_has)": "none", "Bader_charge_e": -0.07, "spin": 0.9}]}, "other_charges'_lowest_forms,_with_electrons_at_the_conduction_edge": {"−1": {"away_Å": 1.3, "over_this_start,_with_that_move_but_no_barrier_eV": {"r²SCAN": -0.91, "HSE06": -1.12, "DD-PBE0": -1.54, "HISS": -1.48, "HSE06, relaxed": -1.16}}, "−2": {"away_Å": 1.5, "over_this_start,_with_that_move_but_no_barrier_eV": {"r²SCAN": -1.44, "HSE06": -1.9, "DD-PBE0": -2.77, "HISS": -2.7, "HSE06, relaxed": -1.97}}}, "search": "12 relaxations at neighbouring places, 12 NEBs and 13 saddles, some of which may be the same", "hops": "None with a converged saddle, and its charge and spin kept all the way, was found within about 3.5 eV, which doesn't show that there is none.", "notes": ["r²SCAN's search found a way at about 0.85 eV on which its charge or spin doesn't stay in place, and which isn't counted.", "In r²SCAN, HSE06, DD-PBE0, HISS and relaxed HSE06, another charge's lowest form lies under this one, so it may sooner change its charge in a film that has free electrons. Doing so in place may take more."]}], "note_on_the_runs": "A run of rough relaxations has up to four, with the time of all and the steps of the longest.", "run_times": ["rough r²SCAN relaxations of a search, in our DFT code, 3 runs (182 atoms): 811 to 1,364 s each on 8 vCPUs (AMD EPYC, Intel Xeon).", "rough r²SCAN bands, with their saddles and descents, in our DFT code, 12 runs (182 atoms): 296 to 16,093 s each on 8 vCPUs (AMD EPYC, AMD EPYC 9755, Intel Xeon, Intel Xeon 6975P-C)."]}